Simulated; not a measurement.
{"formula": "Y2Pd6As3", "space_group": "P-62m", "property": "plasma frequency and Fermi velocity", "method": {"name": "r²SCAN", "program": "The DFT code and BoltzTraP2 26.3.1", "known_error": "In our tests on 28 metals, its plasma frequencies missed the measured ones by 13% in the median and were mostly too high, most of all in the magnets Fe and FeSn, at 1.7 and 2.6 times the measured."}, "notes": ["BoltzTraP2 interpolated the bands from 252 irreducible k-points. The sums over the Fermi surface are at 300 K, without spin–orbit coupling. The plasma frequency is Drude's, unscreened. All electrons are taken to have one mean free path λ, which isn't calculated. Correlations that make electrons heavier are left out."], "values": {"plasma_frequency_eV": 2.92, "rms_fermi_velocity_1e5_m_per_s": 3.91, "resistivity_times_mean_free_path_1e-16_ohm_m2": 24.0, "lowest_plasma_frequency_eV": 2.74, "highest_plasma_frequency_eV": 3.24, "resistivity_times_mean_free_path_along_best_axis_1e-16_ohm_m2": 18.8, "resistivity_times_mean_free_path_along_worst_axis_1e-16_ohm_m2": 27.8}, "structure": {"cell": {"a": 7.373, "c": 4.268}, "sites": [["Y", "2c", "1/3", "2/3", 0], ["Pd", "3f", 0.2127, 0, 0], ["Pd", "3g", 0.7002, 0, 0.5], ["As", "3g", 0.3731, 0, 0.5]], "relaxed_in": "r²SCAN", "starting_structure": "a guess, made by putting other elements into a known structure and scaling its cell"}, "ground_state": {"method": "r²SCAN", "program": "dft", "energy_above_hull_meV_per_atom": 47, "magnetic_order": "none"}, "notes_on_the_results": {"notes": ["The plasma frequency is 2.74 eV in the ab plane and 3.24 along c, with a root mean square of 2.92. On their own k-mesh, these sums have 0.39 states per eV and atom at the Fermi level.", "The resistivity times λ is 27.8 × 10⁻¹⁶ Ω m² in the ab plane and 18.8 along c, with a harmonic mean of 24.0."]}, "run_times": {"this_property": ["r²SCAN single point with band energies (11 atoms, 243 k-points, bands at 48 k-points): 55 s on 4 vCPUs (Intel Xeon).", "r²SCAN single point with band energies, 4 runs (11 atoms, 243 k-points): from 10 s (bands at 96 k-points) to 82 s (bands at 320 k-points) on 16 vCPUs, summing to 2.1 min.", "BoltzTraP2, band interpolation and Boltzmann transport, 3 runs (11 atoms, 5 bands): from 4 s (48 irreducible k-points) to 4 s (252 irreducible k-points) on 4 vCPUs (AMD EPYC), summing to 12 s.", "Together these used 38 vCPU-minutes."]}}